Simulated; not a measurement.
{"formula": "Ti5VMn6", "space_group": "Immm", "property": "Bader charges", "method": {"name": "r²SCAN, with Bader's analysis of the density", "program": "our DFT code", "known_error": "In our tests on over 100 crystals, our DFT code's and VASP's mean charges of an element differed by 0.01 e in the median, and by about 0.3 e at most, in perchlorates, where our DFT code's match a calculation with all the electrons."}, "notes": ["Sites are numbered by element in the order of the structure's list, and are given only where an element's atoms differ by 0.05 e or more.", "A Bader charge is not an oxidation state: in a salt it's usually smaller, and in an alloy it also counts how the atoms share the space.", "Our own script averages the atoms' charges, and gives any maximum of the density on a bond between two like atoms of a non-metal or metalloid to those atoms.", "Electrons between the atoms, as in an electride, count as an atom's unless the density has a maximum there.", "The remaining notes are on the crystal's structure and ground state.", "A non-collinear magnetic order, of which none was calculated, may be lower.", "r²SCAN can give a metal moments that are too large, or that the real one lacks, and can choose the wrong order."], "structure": {"cell": {"a": 4.24, "b": 6.05, "c": 12.826}, "sites": [["Ti", "2a", 0, 0, 0], ["Ti", "4i", 0, 0, 0.3293], ["Ti", "4j", 0.5, 0, 0.1676], ["V", "2d", 0.5, 0, 0.5], ["Mn", "4h", 0, 0.241, 0.5], ["Mn", "8l", 0, 0.2534, 0.163]], "relaxed_in": "r²SCAN", "starting_structure": "a guess, made by putting other elements into another crystal's structure, and relaxing or resizing it with learned potentials"}, "values": {"mean_charges_e": {"Ti": 1.1, "V": 0.56, "Mn": -1.01}, "charges_of_unlike_sites_e": {"Mn1": -0.88, "Mn2": -1.07}, "mean_basin_volumes_Å3": {"Ti": 10.5, "V": 11.8, "Mn": 16.7}}, "ground_state": {"method": "r²SCAN", "program": "our DFT code", "energy_above_hull_meV_per_atom": 6, "magnetic_order": "ferrimagnetic"}, "run_times": {"this_property": ["Our DFT code, r²SCAN single point with Bader charges (12 atoms, 540 k-points, spin-polarised): 46 s on 16 vCPUs (AMD EPYC)."]}}